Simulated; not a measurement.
{"property": "wetting of a surface by a metal: the energies of its first pseudomorphic layers", "metal": "Au", "substrate": "Pd(110)", "series": ["Whole layers on Pd(110), by the metal", "Whole layers of Au, by the substrate"], "slab": "The slab was cut from the bulk crystal, and its lowest 3 atoms are held. Its cell has 11 atoms.", "method": "Plane-wave PAW DFT, with a dipole correction, a 17×12 k-mesh shifted off Γ and 0.15 eV of Gaussian smearing, from which the energies are extrapolated to none. r²SCAN+rVV10 (cutoff 450 eV) chose the structures. PBEsol (420 eV), rev-vdW-DF2 (420 eV) and RPBE (420 eV) relaxed those again wherever they give a value, with no wider search. Each of these has its own lattice constant. In the DFT code each final energy had a search for lower electronic states with collinear spins, which doesn't try every magnetic order. There is no spin–orbit, zero-point or thermal term, and no vibrations were calculated. The free atom is in each method's lowest state, which needn't be the real atom's.", "search": "Each layer has one atom in the face's smallest cell. It was relaxed from each deep hollow of the best stack so far. The stacks of two and three were also built whole on the clean slab, with each layer in either of its two deepest places, and relaxed. Each method then relaxed the best again from a shifted start with no symmetry, while the other places may be saddles. The buried layer began as the first, with its atom and the substrate's top one swapped. The face's smallest cell allows nothing with a longer period, such as a slightly denser or looser layer, a dislocation, a ripple, or an alloy or antiferromagnetic order within a layer, any of which could lie lower. The clean face is unreconstructed too, which favours wetting where the real one reconstructs.", "definitions": "A layer's energy is the best stack's with it less the best without it, for each atom, over the unstrained bulk metal. If the first is negative, a whole layer is lower than large islands on this bare surface, so the metal wets it in equilibrium. If it's positive, this pseudomorphic layer alone doesn't wet.", "known_errors": "This method missed our own mark against measurements. In r²SCAN+rVV10 the first layer's sign gave the observed growth in 29 of 35 pairs, and wrongly said 'wets' in 1 and 'does not wet' in 5, while guessing that metals alone are wetted gets 29. Most of the latter misses are cobalt's. Real growth needn't be in equilibrium, and no nitride or carbide was among those pairs. On twelve of their own faces, metals' layers, which should be zero, were within 0.04 eV of it (about 1% of their cohesive energies). The smallest cell can hold a layer that isn't stable. ", "doubts": ["Some of these results are doubtful; see the notes after them."], "layers'_energies_over_the_bulk_metal_eV": {"layer 1": {"r²SCAN+rVV10": -0.48, "PBEsol": -0.49, "rev-vdW-DF2": -0.49, "RPBE": -0.46}, "layer 2": {"r²SCAN+rVV10": -0.06, "PBEsol": -0.06, "rev-vdW-DF2": -0.06, "RPBE": -0.06}, "layer 3": {"r²SCAN+rVV10": -0.03, "PBEsol": -0.03, "rev-vdW-DF2": -0.03, "RPBE": -0.03}}, "agreement_on_the_sign": {"layer 1": "all 4 methods agree", "layer 2": "all 4 methods agree", "layer 3": "too close to tell, as a value is within 0.04 eV of zero"}, "first_layer's_change_of_the_surface_energy_J_per_m2": {"r²SCAN+rVV10": -0.72, "PBEsol": -0.74, "rev-vdW-DF2": -0.72, "RPBE": -0.66}, "first_layer's_binding_against_free_atoms_eV": {"r²SCAN+rVV10": 4.3, "PBEsol": 4.22, "rev-vdW-DF2": 3.86, "RPBE": 2.92}, "first_layer_buried_under_the_substrate's_top_layer_over_lying_on_it_eV": {"r²SCAN+rVV10": 0.25, "PBEsol": 0.27, "rev-vdW-DF2": 0.27, "RPBE": 0.24}, "free_atom's_unpaired_electrons": {"r²SCAN+rVV10": 1.0, "PBEsol": 1.0, "rev-vdW-DF2": 1.0, "RPBE": 1.0}, "bulk_metal_cohesive_energy_eV": {"r²SCAN+rVV10": 3.82, "PBEsol": 3.73, "rev-vdW-DF2": 3.37, "RPBE": 2.46}, "in_r²SCAN+rVV10": {"surface_cell_ang": [[2.751, 0.0], [0.0, 3.89]], "bulk_metal": "fcc, with a = 4.101 Å", "principal_strains_of_the_layers_percent": {"against its own fcc (110)": [-5.1, -5.1]}, "clean_slab": {"work_function_eV": 4.79}, "with 1 layer": {"neighbours_beneath_from_the_first_layer_up": ["4 Pd at 2.77 Å and 1 Pd at 2.83 Å, and straight above Pd at a depth of 2.83 Å"], "bader_charges_from_the_first_layer_up_e": [-0.1], "Hirshfeld_moments_from_the_first_layer_up_muB": [0.01], "top_layer's_d_band_centre_within_-10_to_8_eV_of_the_Fermi_level_eV": -3.18, "work_function_eV": 5.26, "atoms_ang": ["Pd 0.000 0.000 2.000", "Pd 1.376 1.945 3.376", "Pd 0.000 0.000 4.751", "Pd 1.376 1.945 6.139", "Pd 0.000 0.000 7.505", "Pd 1.376 1.945 8.889", "Pd 0.000 0.000 10.260", "Pd 1.376 1.945 11.640", "Pd 0.000 0.000 13.018", "Pd 1.376 1.945 14.392", "Pd 0.000 0.000 15.815", "Au 1.376 1.945 17.222"]}, "with 2 layers": {"neighbours_beneath_from_the_first_layer_up": ["4 Pd at 2.81 Å and 1 Pd at 2.87 Å, and straight above Pd at a depth of 2.87 Å", "4 Au at 2.81 Å and 1 Pd at 2.97 Å, and straight above Pd at a depth of 2.97 Å"], "bader_charges_from_the_first_layer_up_e": [-0.03, -0.04], "Hirshfeld_moments_from_the_first_layer_up_muB": [0.01, 0.01], "top_layer's_d_band_centre_within_-10_to_8_eV_of_the_Fermi_level_eV": -3.4, "work_function_eV": 5.1, "atoms_ang": ["Pd 0.000 0.000 2.000", "Pd 1.376 1.945 3.376", "Pd 0.000 0.000 4.751", "Pd 1.375 1.945 6.142", "Pd -0.001 0.000 7.507", "Pd 1.374 1.945 8.888", "Pd -0.001 0.000 10.267", "Pd 1.374 1.945 11.639", "Pd -0.001 0.000 13.021", "Pd 1.374 1.945 14.398", "Pd -0.001 0.000 15.785", "Au 1.374 1.945 17.271", "Au 2.750 3.890 18.756"]}, "with 3 layers": {"neighbours_beneath_from_the_first_layer_up": ["4 Pd at 2.79 Å and 1 Pd at 2.85 Å, and straight above Pd at a depth of 2.85 Å", "4 Au at 2.87 Å and 1 Pd at 3.05 Å, and straight above Pd at a depth of 3.05 Å", "4 Au at 2.82 Å and 1 Au at 3.11 Å, and straight above Au at a depth of 3.11 Å"], "bader_charges_from_the_first_layer_up_e": [-0.05, 0.03, -0.04], "Hirshfeld_moments_from_the_first_layer_up_muB": [0.01, 0.0, 0.0], "top_layer's_d_band_centre_within_-10_to_8_eV_of_the_Fermi_level_eV": -3.45, "work_function_eV": 5.13, "atoms_ang": ["Pd 0.000 0.000 2.000", "Pd 1.376 1.945 3.376", "Pd 0.000 0.000 4.751", "Pd 1.375 1.945 6.139", "Pd 0.001 0.000 7.503", "Pd 1.378 1.945 8.888", "Pd 0.003 0.000 10.260", "Pd 1.379 1.945 11.638", "Pd 0.004 0.000 13.019", "Pd 1.380 1.945 14.391", "Pd 0.005 0.000 15.793", "Au 1.380 1.945 17.239", "Au 2.755 3.890 18.846", "Au 4.130 5.836 20.348"]}, "with the buried layer": {"top_atoms_ang": ["Pd 0.000 0.000 13.014", "Pd 1.376 1.945 14.402", "Au 0.000 0.000 15.890", "Pd 1.376 1.945 17.219"]}}, "notes_on_the_results": {"doubts": ["The program questioned the state or energy of the stack of 1 in r²SCAN+rVV10 (unconfirmed_state), the stack of 1 in RPBE (unconfirmed_state), the stack of 2 in r²SCAN+rVV10 (unconfirmed_state), the stack of 2 in RPBE (unconfirmed_state), the stack of 3 in r²SCAN+rVV10 (unconfirmed_state), the stack of 3 in RPBE (unconfirmed_state), the buried layer in r²SCAN+rVV10 (unconfirmed_state), the clean slab in r²SCAN+rVV10 (unconfirmed_state) and the clean slab in RPBE (unconfirmed_state).", "The clean slab is magnetic in r²SCAN+rVV10 and RPBE, which may be an artefact, and the energies there include whatever of that magnetism the metal quenches."]}, "run_times": ["r²SCAN+rVV10 relaxation of a bulk metal in the DFT code, 2 runs (1 atoms): 8 to 9 s each on 8 vCPUs (AMD EPYC).", "r²SCAN+rVV10 relaxation of a clean slab (11 atoms): 249 s on 16 vCPUs (AMD EPYC).", "r²SCAN+rVV10 relaxation of whole layers, with the search for lower states, in the DFT code, 16 runs (12 to 14 atoms): 293 to 1,375 s each on 8 vCPUs (AMD EPYC, AMD EPYC 9755, Intel Xeon).", "r²SCAN+rVV10 relaxation of whole layers from a shifted start, with no symmetry, in the DFT code, 4 runs (12 to 14 atoms): 151 to 257 s each on 8 vCPUs (AMD EPYC).", "PBEsol relaxation of a bulk metal in the DFT code, 2 runs (1 atoms): 7 s each on 8 vCPUs (AMD EPYC).", "PBEsol relaxation of a clean slab (11 atoms): 46 s on 16 vCPUs (AMD EPYC).", "PBEsol relaxation of whole layers, with the search for lower states, in the DFT code, 4 runs (12 to 14 atoms): 135 to 177 s each on 8 vCPUs (AMD EPYC).", "PBEsol relaxation of whole layers from a shifted start, with no symmetry, in the DFT code, 4 runs (12 to 14 atoms): 69 to 108 s each on 8 vCPUs (AMD EPYC).", "rev-vdW-DF2 relaxation of a bulk metal in the DFT code, 2 runs (1 atoms): 7 to 9 s each on 8 vCPUs (AMD EPYC).", "rev-vdW-DF2 relaxation of a clean slab (11 atoms): 37 s on 16 vCPUs (AMD EPYC).", "rev-vdW-DF2 relaxation of whole layers, with the search for lower states, in the DFT code, 4 runs (12 to 14 atoms): 198 to 396 s each on 8 vCPUs (AMD EPYC).", "rev-vdW-DF2 relaxation of whole layers from a shifted start, with no symmetry, in the DFT code, 4 runs (12 to 14 atoms): 65 to 87 s each on 8 vCPUs (AMD EPYC).", "RPBE relaxation of a bulk metal in the DFT code, 2 runs (1 atoms): 7 to 12 s each on 8 vCPUs (AMD EPYC).", "RPBE relaxation of a clean slab (11 atoms): 29 s on 16 vCPUs (AMD EPYC).", "RPBE relaxation of whole layers, with the search for lower states, in the DFT code, 4 runs (12 to 14 atoms): 202 to 251 s each on 8 vCPUs (AMD EPYC).", "RPBE relaxation of whole layers from a shifted start, with no symmetry, in the DFT code, 4 runs (12 to 14 atoms): 127 to 168 s each on 8 vCPUs (AMD EPYC).", "r²SCAN+rVV10 single point of a clean slab, with the search for lower states, in the DFT code (11 atoms): 215 s on 16 vCPUs (AMD EPYC).", "r²SCAN+rVV10 states of a free atom in the DFT code (1 atoms): 21 s on 8 vCPUs (AMD EPYC).", "PBEsol single point of a clean slab, with the search for lower states, in the DFT code (11 atoms): 67 s on 16 vCPUs (AMD EPYC).", "PBEsol states of a free atom in the DFT code (1 atoms): 10 s on 8 vCPUs (AMD EPYC).", "rev-vdW-DF2 single point of a clean slab, with the search for lower states, in the DFT code (11 atoms): 74 s on 16 vCPUs (AMD EPYC).", "rev-vdW-DF2 states of a free atom in the DFT code (1 atoms): 17 s on 8 vCPUs (AMD EPYC).", "RPBE single point of a clean slab, with the search for lower states, in the DFT code (11 atoms): 130 s on 16 vCPUs (AMD EPYC).", "RPBE states of a free atom in the DFT code (1 atoms): 9 s on 8 vCPUs (AMD EPYC)."]}